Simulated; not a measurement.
{"formula": "Mn4Ge7", "space_group": "P-4c2", "property": "magnetic ground state among collinear orders", "method": {"name": "r²SCAN", "program": "dft", "known_error": "On metals of V to Ni other than oxides and halides in our tests, it told rightly whether a magnet has a net moment or is an antiferromagnet in 82 of 96, made strong magnets' net moments 14% too large on average, and gave moments to 13 of 22 that have no magnetic order. Its competing phases and elements may have used any of our builds. Put on one zero, their energies agreed within 0.13 meV per atom in nine of ten, but about one magnetic run in fifty ended in another state."}, "notes": ["The moments are spins alone, and a site's is that within a sphere whose radius is about 0.4 of its atom's shortest bond.", "A label such as Mn1 counts that element's sites, in the structure's order.", "The polarisation is averaged over about 0.1 eV.", "Moments that are too large can reverse the polarisation's sign, as they do in iron.", "r²SCAN can give a metal moments that are too large, or that the real one lacks, and can choose the wrong order."], "caution": "Some of these results are doubtful; see the notes after them.", "structure": {"cell": {"a": 5.819, "c": 19.294}, "sites": [["Mn", "2a", 0, 0, 0.25], ["Mn", "2c", 0, 0, 0], ["Mn", "4h", 0.5, 0.5, 0.1277], ["Mn", "4i", 0, 0.5, 0.064], ["Mn", "4i", 0, 0.5, 0.3102], ["Ge", "4e", 0.3226, 0.3226, 0.25], ["Ge", "8j", 0.1674, 0.306, 0.6792], ["Ge", "8j", 0.1637, 0.2152, 0.392], ["Ge", "8j", 0.2382, 0.3373, 0.9638]], "relaxed_in": "r²SCAN", "starting_structure": "a guess, made by putting other elements into another crystal's structure, and relaxing or resizing it with learned potentials"}, "values": {"magnetic_order": "ferrimagnetic", "kind_of_order_is_decided_in_this_method": true, "net_moment_μB_per_formula_unit": 0.0, "site_moments_μB": {"Mn1": 2.73, "Mn2": 2.56, "Mn3": 2.64, "Mn4": -2.58, "Mn5": -2.7}, "spin_polarisation_at_fermi_level_percent": 0, "list_of_orders": [{"order": "the ground state's order (spins opposed in all of the Mn1–Mn5 pairs at 3.17 Å, all of the Mn3–Mn5 pairs at 3.19 Å, all of the Mn3–Mn4 pairs at 3.20 Å and all of the Mn2–Mn4 pairs at 3.21 Å)", "energy_meV_per_magnetic_atom": -107}, {"order": "spins opposed in half of the Mn1–Mn5 pairs at 3.17 Å, all of the Mn3–Mn5 pairs at 3.19 Å, all of the Mn3–Mn4 pairs at 3.20 Å and all of the Mn2–Mn4 pairs at 3.21 Å", "energy_meV_per_magnetic_atom": -87}, {"order": "spins opposed in all of the Mn1–Mn5 pairs at 3.17 Å, all of the Mn3–Mn5 pairs at 3.19 Å, 3/4 of the Mn3–Mn4 pairs at 3.20 Å and all of the Mn2–Mn4 pairs at 3.21 Å", "energy_meV_per_magnetic_atom": -87}, {"order": "parallel spins", "energy_meV_per_magnetic_atom": 0}]}, "ground_state": {"method": "r²SCAN", "program": "dft", "energy_above_hull_meV_per_atom": 163}, "notes_on_the_results": {"notes": ["By their coarse meshes of k-points, the list's energies can be several meV off.", "Spins are opposed in all of the Mn1–Mn5 pairs at 3.13 Å and in all of the Mn3–Mn5 pairs at 3.15 Å.", "This is the lowest state found from 80 collinear starts. The list's distances and energies, per Mn, are from rougher runs with fewer k-points, on the structure relaxed from parallel spins. With the two compared states relaxed and with the full k-points, this state lies 122 meV per Mn below parallel spins. The list leaves out further states, from −78 up."]}}